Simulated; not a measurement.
{"subject": "Segregation of Si to the Σ3 (112)[1-10] symmetric tilt boundary of Ir (fcc)", "series": ["Guests at the Σ3 (112)[1-10] symmetric tilt boundary of Ir (fcc), in which the guest changes", "Si at the grain boundaries of Ir (fcc), in which the boundary changes", "Si at the Σ3 (112)[1-10] symmetric tilt boundary of fcc metals, in which the host changes"], "method": "Plane-wave PAW r²SCAN, at a cutoff of 570 eV, with no spin–orbit coupling, zero-point energy or entropy. The periodic cell has 128 sites and one guest for every 0.72 nm² of the boundary, 8.6 Å from its images. Its size is fixed, and its second boundary, whose atoms are held, is 12.8 Å away. The learned potential PET-MAD proposed forms at the boundary from 53 starts. r²SCAN relaxed 6 of those forms, mostly the likeliest to be lowest. The perfect crystal, in a cell of 108 sites, was searched likewise. The starts had the guest both on sites and in holes, and an atom that it replaces goes to the perfect crystal. A guest beside a vacancy wasn't tried, and a large one may lie lower there. Relaxations ran to 0.015 eV/Å, looser than the program's default, on 5 k-points with a Gaussian smearing of 0.25 eV. Each energy is a single point on 31 k-points, at a smearing of 0.15 eV, with a search for lower electronic states, extrapolated to no smearing. In those the program solves a few k-points and interpolates to the rest, which isn't its default, and the search's trials take a coarser mesh. The other cells' meshes are about as dense. The other methods are such single points on r²SCAN's lowest structures, scaled to their own volume of Ir: PBEsol (330 eV, lengths × 0.9959) and RPBE (330 eV, lengths × 1.011). Neighbours are an element's atoms up to 1.25 times as far as its nearest. A segregation energy is a form's energy less that of the guest's lowest form in the perfect crystal, so a negative one means that the boundary binds it. Whether the guest would dissolve or precipitate isn't tested.", "known_errors": "In our tests on 14 cases in metals, twice the area moved the lowest segregation energy by 0.04 eV on average (6% of the mean size, and at most 0.20 eV), and the change in the work of separation by 0.05 eV on average (5% of the mean size, and at most 0.39 eV). Harder searches on other potentials found a form over 0.05 eV lower, in the bulk or at the boundary, in none of 40 random cases, and on the faces in 1 of 40.", "lab_check": "This sort missed its lab check, of segregation energies in metals. Differences between guests' enthalpies in one metal were off by 0.43 eV, or 139% of their measured size. The median of three of our higher-energy boundaries stood for a polycrystal. Ours is the lowest site's energy at 0 K, while a measurement is made hot, and averages over many sites.", "clean_boundary": {"method": "r²SCAN", "crystal": "fcc", "sigma": 3, "disorientation_deg": 60.0, "energy_J_m2": 0.97, "excess_volume_A": 0.23, "work_of_separation_J_m2": 4.98, "roomiest_hole_radius_A": 2.07, "roomiest_hole_radius_in_the_bulk_A": 1.92, "repeat_in_coincidence_cells": 1, "found_by": "A search of 2,336 trials on interatomic potentials, ranked by the learned PET-MAD, varied the grains' slide, the boundary's number of atoms and its repeat, at the crystal's composition. r²SCAN relaxed the lowest candidates, and this is the lowest of those that ended soundly, or the simplest that ties with it."}, "in_the_perfect_crystal": [{"form": "in place of Ir", "r²SCAN": {"site_without_the_guest": {"neighbours": "12 Ir at a mean 2.72 Å", "Voronoi_volume_A3": 14.2}, "guest_to_neighbours_A": {"Ir": [2.7, 2.7, 2.7, 2.7, 2.7, 2.7, 2.7, 2.7, 2.7, 2.7, 2.7, 2.7]}, "guest_Voronoi_volume_A3": 13.9, "largest_move_of_the_host_A": 0.02, "guest_Bader_charge_e": 1.0}}], "at_the_boundary": [{"form": "in place of Ir, 1.4 Å from the plane", "such_places_per_nm2": 11.05, "r²SCAN": {"site_without_the_guest": {"neighbours": "11 Ir at a mean 2.68 Å", "Voronoi_volume_A3": 14.3}, "guest_to_neighbours_A": {"Ir": [2.54, 2.54, 2.62, 2.62, 2.64, 2.64, 2.68, 2.69, 2.69, 2.79, 2.79]}, "guest_Voronoi_volume_A3": 13.8, "largest_move_of_the_host_A": 0.08, "guest_Bader_charge_e": 1.06, "segregation_energy_eV": -0.5}}, {"form": "in place of Ir, 0.5 Å from the plane", "such_places_per_nm2": 11.05, "r²SCAN": {"site_without_the_guest": {"neighbours": "10 Ir at a mean 2.69 Å", "Voronoi_volume_A3": 15.2}, "guest_to_neighbours_A": {"Ir": [2.54, 2.54, 2.57, 2.62, 2.62, 2.69, 2.69, 2.76, 2.76, 2.93]}, "guest_Voronoi_volume_A3": 14.9, "largest_move_of_the_host_A": 0.09, "guest_Bader_charge_e": 1.02, "segregation_energy_eV": -0.39}}, {"form": "in place of Ir, 3.7 Å from the plane", "such_places_per_nm2": 11.05, "r²SCAN": {"site_without_the_guest": {"neighbours": "12 Ir at a mean 2.72 Å", "Voronoi_volume_A3": 14.2}, "guest_to_neighbours_A": {"Ir": [2.64, 2.64, 2.65, 2.65, 2.65, 2.66, 2.67, 2.74, 2.74, 2.75, 2.75, 2.85]}, "guest_Voronoi_volume_A3": 13.9, "largest_move_of_the_host_A": 0.07, "guest_Bader_charge_e": 0.99, "segregation_energy_eV": -0.12}}, {"form": "in place of Ir, 2.0 Å from the plane (the roomiest site)", "such_places_per_nm2": 11.05, "r²SCAN": {"site_without_the_guest": {"neighbours": "11 Ir at a mean 2.73 Å", "Voronoi_volume_A3": 15.3}, "guest_to_neighbours_A": {"Ir": [2.53, 2.69, 2.69, 2.7, 2.7, 2.71, 2.71, 2.71, 2.84, 2.84, 2.95]}, "guest_Voronoi_volume_A3": 15.2, "largest_move_of_the_host_A": 0.04, "guest_Bader_charge_e": 0.89, "segregation_energy_eV": -0.05}}, {"form": "in place of Ir, 2.8 Å from the plane (the tightest site)", "such_places_per_nm2": 11.05, "r²SCAN": {"site_without_the_guest": {"neighbours": "12 Ir at a mean 2.71 Å", "Voronoi_volume_A3": 14.1}, "guest_to_neighbours_A": {"Ir": [2.63, 2.63, 2.63, 2.63, 2.69, 2.69, 2.71, 2.72, 2.74, 2.74, 2.77, 2.77]}, "guest_Voronoi_volume_A3": 13.8, "largest_move_of_the_host_A": 0.07, "guest_Bader_charge_e": 1.01, "segregation_energy_eV": 0.11}}, {"form": "interstitial, 0.5 Å from the plane", "such_places_per_nm2": 11.05, "r²SCAN": {"nearest_site_of_the_clean_cell_A": 2.0, "guest_to_neighbours_A": {"Ir": [2.24, 2.25, 2.25, 2.36, 2.36, 2.41, 2.41, 2.77]}, "guest_Voronoi_volume_A3": 11.1, "largest_move_of_the_host_A": 0.24, "guest_Bader_charge_e": 2.15, "segregation_energy_eV": 0.18}}], "lowest_form": {"segregation_energy_eV": {"r²SCAN": -0.5, "PBEsol": -0.51, "RPBE": -0.48}, "agreement": "The methods agree on the sign. In r²SCAN, PBEsol and RPBE the boundary binds the guest. They span 0.03 eV, or 6% of the largest."}, "cohesion": {"method": "The cell is parted at the weakest cut that was found for the clean boundary (others may be as weak) by 13 Å of vacuum, with a dipole correction, and relaxed. The change in the work of separation is the guest's energy on the faces less that in its lowest form at the boundary (Rice and Wang's measure), so a positive one strengthens it and a negative one embrittles it. This is ideal brittle parting, with no plasticity, and it matters only as far as the guest gathers there. r²SCAN relaxed 4 of the potential's forms on the faces.", "lab_check": "This sort passed its lab check, of the sign of a guest's effect on cohesion in metals. Most of those measurements are loose, and the size of the change is unchecked.", "with_the_guest_in_its_lowest_form_on_or_just_under_either_face": {"form": "added, 0.5 Å beyond the outermost plane of a face", "r²SCAN": {"guest_to_neighbours_A": {"Ir": [2.4, 2.4, 2.5, 2.5, 2.61]}, "largest_move_of_the_host_A": 0.18, "guest_Bader_charge_e": 0.92, "change_in_work_function_eV": -0.02, "segregation_energy_eV": -1.82}, "change_in_work_of_separation_eV_per_guest": {"r²SCAN": -1.32, "PBEsol": -1.28, "RPBE": -1.15}, "at_this_coverage": {"r²SCAN": {"J_m2": -0.29, "percent_of_the_clean_work": -5.9}}, "agreement": "The methods agree on the sign. In r²SCAN, PBEsol and RPBE it lowers the work of separation of the boundary. They span 0.17 eV, or 13% of the largest."}, "with_the_guest_left_where_that_cut_finds_it": {"form": "in place of Ir, 0.8 Å beneath the outermost plane of a face, though open to the vacuum", "r²SCAN": {"site_without_the_guest": {"neighbours": "9 Ir at a mean 2.68 Å"}, "guest_to_neighbours_A": {"Ir": [2.53, 2.54, 2.56, 2.56, 2.58, 2.58, 2.75, 2.79, 2.8]}, "largest_move_of_the_host_A": 0.19, "guest_Bader_charge_e": 1.02, "change_in_work_function_eV": -0.06, "segregation_energy_eV": -1.04}, "change_in_work_of_separation_eV_per_guest": {"r²SCAN": -0.54, "PBEsol": -0.52, "RPBE": -0.48}, "at_this_coverage": {"r²SCAN": {"J_m2": -0.12, "percent_of_the_clean_work": -2.4}}, "agreement": "The methods agree on the sign. In r²SCAN, PBEsol and RPBE it lowers the work of this parting, which isn't the easiest. They span 0.06 eV, or 11% of the largest."}}, "structure": {"about": "The lowest form at the boundary, relaxed in r²SCAN, in Å, from the guest outwards. The boundary is normal to z.", "cell": [[5.438, 6.66, 0.0], [-5.438, 6.66, 0.0], [0.0, 0.0, 25.569]], "atoms": "Si 0.00 0.00 0.00; Ir 1.33 1.11 1.85; Ir -1.33 1.11 1.85; Ir 1.36 -2.09 0.79; Ir -1.36 -2.09 0.80; Ir 1.35 0.01 -2.27; Ir -1.35 0.01 -2.27; Ir 0.00 -2.22 -1.50; Ir 1.35 2.23 -0.65; Ir -1.35 2.23 -0.65; Ir 2.79 -0.01 -0.03; Ir -2.79 -0.01 -0.03; Ir 0.00 2.21 -3.02; Ir 2.71 -2.22 -1.48; Ir -2.72 -2.22 -1.48; Ir 1.36 -1.12 3.38; Ir -1.36 -1.12 3.38; Ir 0.00 3.29 2.71; Ir 0.00 -3.33 2.69; Ir 0.00 1.08 4.17; Ir 4.07 1.16 1.90; Ir -2.72 2.22 -3.03; Ir 2.72 2.23 -3.03; Ir -4.07 1.16 1.90; Ir -1.36 -4.40 -0.64; Ir 1.36 -4.40 -0.64; Ir 1.36 -2.22 -3.86; Ir -1.36 -2.22 -3.86; Ir 0.00 -0.01 -4.66; Ir 0.00 4.43 -1.48; Ir 4.08 0.01 -2.35; Ir -4.08 0.01 -2.35; Ir 1.35 4.49 0.82; Ir -1.35 4.49 0.82; Ir 2.71 -3.34 2.71; Ir -2.71 -3.34 2.71; Ir 2.72 1.09 4.19; Ir -2.72 1.09 4.19; Ir 0.00 -4.44 -3.03; Ir 4.08 -1.11 3.36; Ir -4.08 -1.11 3.36; Ir -2.72 -0.01 -4.68; Ir 2.72 -0.01 -4.68; Ir 0.00 -1.12 5.75; Ir -1.36 2.22 -5.38; Ir 1.36 2.22 -5.38; Ir 1.36 4.44 -3.86; Ir -1.36 4.44 -3.86; Ir -1.36 3.32 5.03; Ir 1.36 3.32 5.03; Ir 1.36 -3.34 5.04; Ir -1.36 -3.34 5.04; Ir 2.72 -1.13 5.75; Ir -2.72 -1.12 5.75; Ir 0.00 -2.22 -6.20; Ir 0.00 -6.65 -0.02; Ir -1.36 1.09 6.56; Ir 1.36 1.09 6.56; Ir 0.00 -5.57 4.19; Ir -1.36 -4.43 -5.39; Ir 1.36 -4.43 -5.39; Ir -2.72 -2.23 -6.21; Ir 2.72 -2.23 -6.21; Ir -1.36 -0.01 -7.03; Ir 1.36 -0.02 -7.03; Ir 0.00 4.44 -6.21; Ir -4.07 1.09 6.56; Ir 4.07 1.09 6.56; Ir 0.00 5.53 5.74; Ir 0.00 2.20 -7.72; Ir 0.00 3.30 7.37; Ir 0.00 -3.36 7.38; Ir -4.07 -0.01 -7.02; Ir 4.07 -0.01 -7.02; Ir 0.00 6.66 -4.67; Ir -1.36 -1.12 8.10; Ir 1.36 -1.12 8.10; Ir -2.72 2.21 -7.73; Ir 2.72 2.21 -7.73; Ir -2.72 3.30 7.38; Ir 2.72 3.30 7.38; Ir 0.00 -4.46 -7.73; Ir -1.35 -2.23 -8.58; Ir 1.36 -2.23 -8.58; Ir 0.00 1.09 8.92; Ir -4.08 -1.12 8.10; Ir 4.08 -1.12 8.10; Ir -2.72 1.09 8.92; Ir 2.72 1.09 8.92; Ir 0.00 -0.03 -9.42; Ir -1.36 4.43 -8.58; Ir 1.36 4.43 -8.58; Ir -2.72 -0.03 -9.41; Ir 2.72 -0.03 -9.41; Ir -1.36 3.31 9.74; Ir 1.36 3.31 9.74; Ir -1.36 2.20 -10.05; Ir 1.36 2.20 -10.05; Ir -1.36 -3.35 9.74; Ir 1.36 -3.35 9.74; Ir 0.00 -1.14 10.44; Ir 0.00 -5.57 8.91; Ir -2.72 -1.13 10.44; Ir 2.72 -1.14 10.44; Ir -1.36 -4.46 -10.05; Ir 1.36 -4.46 -10.05; Ir 0.00 -2.29 -10.89; Ir -1.36 1.10 11.30; Ir 1.36 1.10 11.30; Ir -2.72 -2.29 -10.89; Ir 2.72 -2.29 -10.89; Ir 0.00 6.63 -9.40; Ir 0.00 4.37 -10.89; Ir 0.00 5.53 10.44; Ir 0.00 1.04 -11.97; Ir -4.07 1.10 11.30; Ir 4.08 1.10 11.30; Ir -2.72 1.04 -11.97; Ir 2.72 1.04 -11.97; Ir 0.00 3.30 12.13; Ir 0.00 -3.36 12.13; Ir -2.72 3.30 12.13; Ir 2.72 3.30 12.13; Ir -1.36 -1.13 12.77; Ir 1.36 -1.13 12.77; Ir 0.00 -5.62 -11.97; Ir -4.07 -1.13 12.77; Ir 4.08 -1.13 12.77"}, "run_times": ["relaxations with the learned potential PET-MAD, which propose the guest's sites, 3 runs (108 to 128 atoms): 82 to 313 s each on 16 vCPUs (AMD EPYC).", "r²SCAN relaxation, 3 runs (108 to 109 atoms): 135 to 158 s each on 8 vCPUs (AMD EPYC).", "r²SCAN single point, with a search for lower electronic states, in the DFT code, 8 runs (108 to 129 atoms): 302 to 1,773 s each on 16 vCPUs (AMD EPYC, Intel Xeon).", "PBEsol stresses of the perfect crystal, for its lattice, in the DFT code (1 atoms): 5 s on 16 vCPUs (AMD EPYC).", "PBEsol single point, with a search for lower electronic states, in the DFT code, 2 runs (108 atoms): 121 to 139 s each on 8 vCPUs (AMD EPYC).", "RPBE stresses of the perfect crystal, for its lattice, in the DFT code (1 atoms): 5 s on 16 vCPUs (AMD EPYC).", "RPBE single point, with a search for lower electronic states, in the DFT code, 2 runs (108 atoms): 145 to 169 s each on 8 vCPUs (AMD EPYC).", "r²SCAN relaxation, 6 runs (128 to 129 atoms): 15 to 19 s each on one H200.", "r²SCAN relaxation, 8 runs (128 to 129 atoms): 227 to 407 s each on 16 vCPUs (AMD EPYC, Intel Xeon).", "r²SCAN single point, with a search for lower electronic states, in the DFT code, 4 runs (128 to 129 atoms): 47 to 75 s each on one H200.", "PBEsol single point, with a search for lower electronic states, in the DFT code, 5 runs (128 to 129 atoms): 19 to 28 s each on one H200.", "RPBE single point, with a search for lower electronic states, in the DFT code, 5 runs (128 to 129 atoms): 19 to 29 s each on one H200."]}